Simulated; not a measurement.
{"property": "binding of a point defect to a dislocation", "host": "Rh", "host_structure": "fcc", "dislocation": "1/2⟨110⟩ 60° dislocation", "burgers_vector": "1/2⟨110⟩, 2.67 Å long", "line": "⟨110⟩", "glide_plane": "{111}", "defect": "Y in place of Rh", "series": ["Substitutes for Rh, and its vacancy, at the 1/2⟨110⟩ 60° dislocation in Rh, by defect", "Y in place of Rh at the dislocations of Rh, by dislocation", "Substitutional Y at the 1/2⟨110⟩ 60° dislocation in fcc elements, by host"], "definition": "The defect's energy in the perfect crystal less that at its best place found at the core, each over the same cell without it, so that a positive value means attraction. The defect is defined by the atoms added and removed, and may take any shape.", "cell": "A periodic cell of 630 atoms, 8.0 Å long along the line, has two straight dislocations of opposite sign. Each lies 24 Å from the nearest other, and the cell was strained to cancel its mean normal stresses across the line, which leaves shear stresses of up to 1.8 GPa. Like dislocations repeat every 41 Å on a glide plane, which makes a split or spread core narrower than a lone one. One dislocation takes the defect.", "method": "Plane-wave PAW DFT in our DFT code, at 0 K, with no vibrations or spin–orbit coupling. Every run has a cutoff of 330 eV (the middle of its fade, and below the program's default for many elements), with our DFT code's larger frozen core for Rh, and Gaussian smearing of 0.25 eV. PBEsol relaxed the structures, at its own lattice. The values in r²SCAN and RPBE are single points on those, scaled to each one's own volume. Each supercell's energy follows our DFT code's search for lower electronic states, magnetic ones included. The reference is a perfect supercell of 243 atoms with the same length along the line. Forces are under 0.02 eV/Å, with the atoms over 11 Å across the line from the defect held, on a 1×1×2 k-mesh that is shifted by a quarter step. Half-shifted meshes of 2×3×8 and 3×3×8 in the two cells, run from the same moments with no new search, change PBEsol's binding by -0.02 eV, which is added to each method's value. They also decide between places within 0.08 eV.", "search": "At the core the learned potential PET-MAD made 42 relaxations, from unlike sites and from random leaps. DFT relaxed 5 structures: the lowest of those and some sites picked for their strain or bonding. The perfect crystal was searched likewise, with 1 in DFT.", "known_errors": "This kind of calculation narrowly missed its check against measurements. r²SCAN gave 9 of 13 bindings within a factor of 1.5 (median error 18%), while H in Al, N in Fe, O in Ta and Ag in Al were 36 to 70% too weak. Differences between like cases had 13 of 16 signs right, but a median error of 53%, where 50% was allowed. That covers only the hosts Al, Fe, Ni, Cu, Ag, Ta and W. In a test with embedded-atom potentials, this cell bound a vacancy 15% more strongly in Al and 26% more strongly in Cu than a cell over twice as wide. In 5 DFT repeats, a line at least half as long again changed the binding by 0.015 eV (3%) on average. In 11 random cases, a search twice as wide and from another seed changed none by over 0.03 eV (3%). On nine bindings in Al, Cu, Mo and W, eight of them in smaller cells, r²SCAN in VASP differed by 0.012 eV (2%) on average, and by at most 0.035 eV (9%). On 27 in Al, Nb and Ta it differed by 0.029 eV (4%) on average, and most for Fe, whose moments differed too: by 0.12 eV (14%) in Ta, and by 0.23 eV in Nb, where our DFT code found no binding. In 58 tests of r²SCAN, PBEsol and RPBE on small cells, these settings gave forces within 0.5% of those at 600 eV with the default cores.", "binding_energy_eV": {"PBEsol": 1.22, "r²SCAN": 1.22, "RPBE": 1.11}, "agreement": "All find attraction. They span 0.11 eV, or 9% of their mean size.", "by_place": {"about": "PBEsol's binding at each unlike place that it relaxed, on the relaxations' mesh, plus the finer meshes' change of the best place's binding. So the other rows can be 0.1 eV off.", "columns": ["x from the core's middle (Å)", "y", "the clean site's volume (% over the crystal's)", "nearest atoms", "binding (eV)"], "rows": [[-2.7, 1.3, 7.3, "13 Rh at 2.69–3.17 Å", 1.22], [-5.1, 1.3, 7.0, "13 Rh at 2.69–3.12 Å", 1.14], [3.1, -11.9, -0.2, "12 Rh at 2.70–2.76 Å", -0.01, "between the dislocations"], [6.0, -0.7, -0.8, "13 Rh at 2.61–3.25 Å", -0.02], [-4.4, -3.1, -3.2, "12 Rh at 2.65–2.79 Å", -0.37]]}, "structures_in_PBEsol": {"about": "Of the main states. Atoms are given in Å from the guest, with z along the line, and at the core y normal to {111}. The crystal's nearest neighbours are 2.67 Å apart. A Löwdin charge depends on its basis, and suits only a comparison of the two places.", "clean_core": {"atoms_unlike_the_crystal's_by_common_neighbour_analysis_in_2.67_ang_of_line": {"hcp": 7, "other": 3}}, "at_the_core": {"ang_from_the_core's_middle": 3.0, "side": "away from the extra half-plane (stretched)", "clean_site's_Voronoi_volume_percent_over_the_crystal's": 7.3, "nearest_atoms": "13 Rh at 2.69–3.17 Å", "ang_off_its_site": 0.06, "host_atoms_that_moved_over_0.3_bonds": 0, "Lowdin_charge_e": -0.1, "moment_added_to_the_cell_muB": 0.0, "atoms": ["Y 0.00 0.00 0.00", "Rh -0.15 -2.35 1.29", "Rh 0.02 -0.03 -2.70", "Rh 0.00 -0.01 2.71", "Rh -0.91 2.24 -1.25", "Rh -0.15 -2.35 -1.47", "Rh 1.70 2.21 0.16", "Rh -0.89 2.22 1.48", "Rh 2.63 0.02 -1.32", "Rh 2.62 0.03 1.39", "Rh -2.66 0.08 -1.34", "Rh -2.65 0.09 1.37", "Rh 2.04 -2.19 -0.11", "Rh -2.32 -2.16 -0.06", "Rh 1.58 2.13 -2.51", "Rh 1.58 2.13 2.81", "Rh 2.03 -2.19 2.56", "Rh -3.26 2.28 0.09"]}, "in_the_perfect_crystal": {"nearest_atoms": "12 Rh at 2.70–2.75 Å", "ang_off_its_site": 0.0, "host_atoms_that_moved_over_0.3_bonds": 0, "Lowdin_charge_e": -0.18, "moment_added_to_the_cell_muB": 0.0, "atoms": ["Y 0.00 0.00 0.00", "Rh 0.00 0.00 -2.70", "Rh 0.00 0.00 2.70", "Rh -2.38 0.00 -1.37", "Rh 0.79 -2.25 1.37", "Rh 2.38 0.00 1.37", "Rh -0.79 2.25 -1.37", "Rh 0.79 -2.25 -1.37", "Rh -0.79 2.25 1.37", "Rh 2.39 0.00 -1.37", "Rh -1.59 -2.24 0.00", "Rh -2.39 0.00 1.37", "Rh 1.59 2.24 0.00", "Rh -1.54 -2.18 -2.66", "Rh 1.54 2.18 2.66", "Rh 1.54 2.18 -2.66", "Rh -1.54 -2.18 2.66", "Rh -3.08 2.18 0.00", "Rh 3.08 -2.18 0.00"]}}, "run_times": ["PBEsol relaxation of the host alone in the dipole's cell, with a search for lower electronic states, in our DFT code (630 atoms): 153 s on one H200.", "a search of a defect's sites and shapes, with the learned potential PET-MAD, 2 runs (243 to 630 atoms): 167 to 268 s each on 16 vCPUs (AMD EPYC).", "PBEsol relaxation of the defect in the dipole's cell, with a search for lower electronic states, in our DFT code, 4 runs (630 atoms): 156 to 160 s each on one H100.", "PBEsol relaxation of the defect in the dipole's cell, with a search for lower electronic states, in our DFT code (630 atoms): 144 s on one H200.", "PBEsol single point of the host alone in the dipole's cell, on a finer mesh, in our DFT code (630 atoms): 138 s on one H200.", "PBEsol single point of the defect in the dipole's cell, on a finer mesh, in our DFT code (630 atoms): 195 s on one H100.", "r²SCAN single point of the defect in the dipole's cell, with a search for lower electronic states, in our DFT code (630 atoms): 249 s on one H100.", "r²SCAN single point of the host alone in the dipole's cell, with a search for lower electronic states, in our DFT code (630 atoms): 235 s on one H200.", "RPBE single point of the defect in the dipole's cell, with a search for lower electronic states, in our DFT code (630 atoms): 143 s on one H100.", "RPBE single point of the host alone in the dipole's cell, with a search for lower electronic states, in our DFT code (630 atoms): 135 s on one H200.", "PBEsol relaxation of the host alone in the perfect supercell, with a search for lower electronic states, in our DFT code (243 atoms): 627 s on 16 vCPUs (AMD EPYC).", "PBEsol relaxation of the defect in the perfect supercell, with a search for lower electronic states, in our DFT code (243 atoms): 996 s on 16 vCPUs (AMD EPYC).", "PBEsol single point of the host alone in the perfect supercell, on a finer mesh, in our DFT code (243 atoms): 26 s on one H100.", "PBEsol single point of the defect in the perfect supercell, on a finer mesh, in our DFT code (243 atoms): 28 s on one H200.", "r²SCAN single point of the defect in the perfect supercell, with a search for lower electronic states, in our DFT code (243 atoms): 1,656 s on 16 vCPUs (AMD EPYC).", "r²SCAN single point of the host alone in the perfect supercell, with a search for lower electronic states, in our DFT code (243 atoms): 1,103 s on 16 vCPUs (AMD EPYC).", "RPBE single point of the defect in the perfect supercell, with a search for lower electronic states, in our DFT code (243 atoms): 900 s on 16 vCPUs (AMD EPYC).", "RPBE single point of the host alone in the perfect supercell, with a search for lower electronic states, in our DFT code (243 atoms): 514 s on 16 vCPUs (AMD EPYC)."]}